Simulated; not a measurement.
{"material": "I4mm BaSrTi₂O₆(110) [perovskite (100)] on R-3m TlBiS₂(01-12)", "family": "junctions of semiconductors and insulators", "design": {"substrate": "TlBiS2", "film": "BaSrTi2O6", "fit": 1}, "method": "One abrupt interface between two stoichiometric slabs in vacuum, at 0 K, with the film strained to the substrate. Indices are on the axes of each space group's standard setting. Each crystal was relaxed beforehand in r²SCAN+rVV10 in VASP. The learned potential PET-MAD ranked its faces and endings, and with D3 chose the arrangement, and but for magnetic metals and some other magnets set the film's thinning and inner displacements and each slab's far face, which DFT holds as they are. r²SCAN+rVV10 in our DFT code (PAW, 480 eV, dipole correction) relaxed up to 6 Å on each side of the interface, and the same atoms of each slab alone, for up to three pairs of endings. The values are those of the pair with the highest work of separation less the cost of its two cuts, which is the potential's less what the bare slabs gain in DFT. Band edges are those of the unstrained bulk crystals in HSE06, plus any spin–orbit shift, lined up by the atoms' potentials in each slab's middle, and followed to the interface along any field there. The spin–orbit shifts of TlBiS₂ are HSE06's own, on that build. They're how far the whole zone's edges move, against the mean potential, when the coupling is turned on. The spin–orbit shifts of BaSrTi₂O₆ are from r²SCAN in VASP.", "check_against_measurements": {"summary": "The valence offsets were compared with published measurements on 103 pairs, whatever face was measured, and the conduction offsets on 40, many of them derived from measured gaps. They were 0.91 and 0.93 eV off (root mean square). Half of the valence offsets were within 0.38 eV, but 19 missed by over 1 eV, and the worst by 3.9 eV. Sorted afterwards, those with a face that is said to be made neutral by a partly filled plane, or with a warning of a field, did no better than predicting no change, and those with a gap of over 6 eV were about 1.2 eV off. The work and the dipole are unchecked. About a fifth of the library was added after this comparison: most of its magnets, ordered alloys and semimetals, every crystal of over 24 atoms, and those with Pr, Nd or a noble gas.", "properties": {"valence offset": {"bar": "missed, with a mean error in a change of 0.92 eV, against a bar of 0.35 and 1.76 for predicting no change", "least_change_taken_as_resolved": "0.95 eV"}, "conduction offset": {"bar": "missed, with a mean error in a change of 0.70 eV, against a bar of 0.35 and 1.42 for predicting no change", "least_change_taken_as_resolved": "0.95 eV"}}}, "known_limit": "Our DFT code often warns that a k-mesh, which is shifted off Γ, lacks the crystal's symmetry. For 107 bulk crystals with that warning, the HSE06 gaps were within 0.1 eV of VASP's. Its effect on the slabs is untested.", "warnings": ["BaSrTi₂O₆ is a small ordered cell, which stands for a crystal whose mixed atoms are usually disordered. Its gap and band edges may differ from a random one's by a few tenths of an eV.", "Nothing tests how far the two crystals would react in time, or whether this interface could be grown. Other faces, endings or oxygen contents can give very different values."], "caution": "Some of these results are doubtful; see the notes after them.", "substrate": {"formula": "TlBiS2", "space_group": "R-3m", "lattice_lengths_A": [4.101, 4.101, 22.053], "face": "(01-12)", "cells_in_the_ending": 1, "outer_planes_before_relaxing": "S, TlBi at 1.6 Å (the cut goes through a plane of S₂, and leaves it partly filled, with S)", "on_the_relaxed_bare_face": "each element's outermost atom lies at a depth of 0.0 Å for S, 1.2 Å for Tl and 1.4 Å for Bi", "hse06_gap_eV": 0.23, "r2scan_rvv10_gap_without_spin_orbit_coupling_eV": 0.58, "spin_orbit_coupling_included": true, "bare_ionisation_energy_eV": 5.3, "bare_electron_affinity_eV": 5.07}, "film": {"formula": "BaSrTi2O6", "space_group": "I4mm", "lattice_lengths_A": [5.577, 5.577, 7.928], "face": "(110)", "cells_in_the_ending": 1, "outer_planes_before_relaxing": "Ti₂O₄, BaSrO₂ at 2.0 Å", "on_the_relaxed_bare_face": "each element's outermost atom lies at a depth of 0.0 Å for O, 0.2 Å for Ti, 1.9 Å for Sr and 2.0 Å for Ba", "note": "The lattice lengths are the unstrained crystal's, and the bare levels the strained film's.", "hse06_gap_eV": 3.31, "r2scan_rvv10_gap_without_spin_orbit_coupling_eV": 2.23, "spin_orbit_coupling_included": true, "bare_ionisation_energy_eV": 7.34, "bare_electron_affinity_eV": 4.04}, "fit": "2 cells of BaSrTi₂O₆(110) on 2 of TlBiS₂(01-12), with [1-10] along [01-1-1], in 63.3 Å² and 156 atoms; the film is strained by +3.4% and −2.1% in the plane and +0.0% along its normal", "values": {"valence_offset_eV": -2.55, "conduction_offset_eV": 0.52, "work_of_separation_J_per_m2": 0.87, "shortest_distance_across_A": 2.47, "interface_dipole_eV": -0.51, "alignment": "straddling (type I), with the lower conduction edge in TlBiS₂ and the higher valence edge in TlBiS₂"}, "standard_errors": {}, "definitions": {"valence_offset_eV": "The film's valence edge less the substrate's.", "conduction_offset_eV": "The film's conduction edge less the substrate's.", "work_of_separation_J_per_m2": "The energy to part the interface into two relaxed slabs, with the film still strained.", "shortest_distance_across_A": "The shortest distance between an atom of the substrate and one of the film.", "interface_dipole_eV": "How far joining raises the film's levels against the substrate's, from where a common vacuum level puts them."}, "search": ["the learned potential PET-MAD, with D3's dispersion, relaxed 32 placings of 2 pairs of endings, and has a work of separation of 0.90 J/m² for this one", "TlBiS₂ ends, before relaxing and in one cell of its face, in S, TlBi at 1.6 Å (the cut goes through a plane of S₂, and leaves it partly filled, with S)", "BaSrTi₂O₆ ends, before relaxing and in one cell of its face, in Ti₂O₄, BaSrO₂ at 2.0 Å", "BaSrTi₂O₆'s indices are on its ordered cell's axes, and its (110) is the (100) face of its parent perovskite"], "other_endings": null, "bonding": "shortest distance across 2.47 Å (Ti–S, the film's atom first); contacts within 1.17 times their covalent radii and 0.7 Å of both atoms' shortest: Ti–S 3.2 per nm² at 2.47 Å", "structure": {"cell_A": [[0.0, 7.723, 0.0], [-8.201, 0.0, 0.0], [0.0, 0.0, 56.0]], "symbols": "S Tl Bi S S Tl Bi S S Tl Bi S S Tl Bi S S Tl Bi S S Tl Bi S S Tl Bi S S Tl Bi S S Tl Bi S S Tl Bi S S Tl Bi S S Tl Bi S S Tl Bi S S Tl Bi S Ba Sr O O O Ti Ti O O O Ba Sr O O O Ti Ti O O O Ba Sr O O O Ti Ti O O O Ba Sr O O O Ti Ti O O O Ba Sr O O O Ti Ti O O O Ba Sr O O O Ti Ti O O O Ba Sr O O O Ti Ti O O O Ba Sr O O O Ti Ti O O O Ba Sr O O O Ti Ti O O O Ba Sr O O O Ti Ti O O O", "substrate_atoms": 56, "positions_from_the_learned_potential_A": [[-0.0, 6.05, 6.69], [-4.1, 0.9, 7.9], [-2.06, 5.09, 8.14], [-4.1, 3.9, 9.94], [-2.05, 7.15, 9.77], [-2.05, 2.24, 11.5], [-4.1, 6.01, 11.55], [-2.05, 5.01, 13.17], [-0.0, 0.64, 13.33], [-4.1, 3.37, 14.94], [-2.05, 7.23, 14.94], [-4.1, 6.1, 16.55], [-2.05, 1.73, 16.71], [-2.05, 4.46, 18.32], [-4.1, 0.6, 18.32], [-2.05, 7.19, 19.93], [-0.0, 2.82, 20.09], [-4.1, 5.55, 21.7], [-2.05, 1.68, 21.7], [-4.1, 0.55, 23.31], [-2.05, 3.9, 23.47], [-2.03, 6.31, 25.48], [-4.1, 2.72, 25.06], [-2.05, 1.49, 26.44], [-8.19, 4.51, 27.36], [-6.24, 6.66, 29.32], [-2.11, 2.91, 28.58], [-4.1, 1.1, 29.11], [-4.1, 6.05, 6.69], [-0.0, 0.9, 7.9], [-6.16, 5.09, 8.14], [-0.0, 3.9, 9.94], [-6.15, 7.15, 9.77], [-6.15, 2.24, 11.5], [-0.0, 6.01, 11.55], [-6.15, 5.01, 13.17], [-4.1, 0.64, 13.33], [0.0, 3.37, 14.94], [-6.15, 7.23, 14.94], [-8.2, 6.1, 16.55], [-6.15, 1.73, 16.71], [-6.15, 4.46, 18.32], [0.0, 0.6, 18.32], [-6.15, 7.19, 19.93], [-4.1, 2.82, 20.09], [0.0, 5.55, 21.7], [-6.15, 1.68, 21.7], [-8.2, 0.55, 23.31], [-6.15, 3.9, 23.47], [-6.13, 6.32, 25.45], [-8.2, 2.72, 25.06], [-6.15, 1.49, 26.44], [-4.08, 4.51, 27.36], [-2.13, 6.68, 29.37], [-6.21, 2.91, 28.6], [-8.19, 1.13, 29.12], [-6.27, 6.87, 49.31], [-2.23, 6.87, 49.03], [-8.18, 4.88, 49.29], [-8.17, 1.15, 49.29], [-4.08, 6.87, 47.33], [-4.26, 1.08, 47.4], [-4.26, 4.95, 47.4], [-6.13, 1.04, 47.38], [-6.13, 4.98, 47.39], [-0.04, 6.87, 47.41], [-2.14, 6.87, 45.36], [-6.32, 6.87, 45.37], [-8.2, 1.06, 45.38], [-8.19, 4.97, 45.38], [-8.17, 6.87, 43.45], [-4.26, 4.95, 43.43], [-4.26, 1.09, 43.43], [-6.09, 4.93, 43.42], [-6.09, 1.07, 43.44], [-4.07, 6.87, 43.41], [-6.24, 6.87, 41.46], [-2.2, 6.87, 41.46], [-0.0, 4.95, 41.46], [-8.19, 1.08, 41.46], [-4.07, 6.87, 39.51], [-4.26, 1.09, 39.48], [-4.26, 4.95, 39.48], [-6.09, 1.07, 39.48], [-6.09, 4.93, 39.49], [-8.17, 6.87, 39.46], [-2.14, 6.87, 37.51], [-6.3, 6.87, 37.51], [-0.0, 1.08, 37.51], [-8.19, 4.94, 37.51], [-8.16, 6.87, 35.58], [-4.27, 4.95, 35.6], [-4.26, 1.09, 35.54], [-6.09, 4.96, 35.56], [-6.08, 1.07, 35.55], [-4.05, 6.87, 35.51], [-6.23, 6.91, 33.54], [-2.23, 6.91, 33.5], [-8.2, 4.97, 33.6], [-8.18, 1.06, 33.57], [-4.09, 6.81, 31.54], [-4.29, 1.15, 31.59], [-4.28, 4.93, 31.78], [-6.05, 1.17, 31.67], [-6.08, 4.84, 31.66], [-8.07, 6.82, 31.48], [-2.17, 3.01, 49.31], [-6.33, 3.01, 49.03], [-4.08, 1.02, 49.29], [-4.07, 5.01, 49.29], [-8.18, 3.01, 47.33], [-0.16, 4.94, 47.4], [-0.16, 1.09, 47.4], [-2.03, 4.9, 47.38], [-2.03, 1.12, 47.39], [-4.14, 3.01, 47.41], [-6.24, 3.01, 45.36], [-2.22, 3.01, 45.37], [-4.09, 4.92, 45.38], [-4.09, 1.11, 45.38], [-4.07, 3.01, 43.45], [-0.16, 1.09, 43.43], [-0.16, 4.95, 43.43], [-1.99, 1.07, 43.42], [-1.99, 4.93, 43.44], [-8.17, 3.01, 43.41], [-2.14, 3.01, 41.46], [-6.3, 3.01, 41.46], [-4.11, 1.08, 41.46], [-4.09, 4.94, 41.46], [-8.17, 3.01, 39.51], [-0.16, 4.95, 39.48], [-0.16, 1.09, 39.48], [-1.99, 4.93, 39.48], [-1.99, 1.07, 39.49], [-4.07, 3.01, 39.46], [-6.24, 3.01, 37.51], [-2.2, 3.01, 37.51], [-4.11, 4.95, 37.51], [-4.09, 1.08, 37.51], [-4.06, 3.02, 35.57], [-0.16, 1.08, 35.54], [-0.17, 4.94, 35.6], [-1.98, 1.09, 35.54], [-1.99, 4.92, 35.57], [-8.15, 3.02, 35.5], [-2.13, 2.99, 33.54], [-6.33, 2.98, 33.52], [-4.08, 1.08, 33.57], [-4.1, 4.94, 33.6], [-8.2, 3.04, 31.61], [-0.16, 4.95, 31.78], [-0.18, 1.09, 31.59], [-1.96, 5.03, 31.65], [-1.95, 0.98, 31.66], [-3.99, 3.05, 31.53]], "relaxed_positions_A": [[-0.0, 6.05, 6.69], [-4.1, 0.9, 7.9], [-2.06, 5.09, 8.14], [-4.1, 3.9, 9.94], [-2.05, 7.15, 9.77], [-2.05, 2.24, 11.5], [-4.1, 6.01, 11.55], [-2.05, 5.01, 13.17], [0.0, 0.64, 13.33], [-4.1, 3.37, 14.94], [-2.05, 7.23, 14.94], [-4.1, 6.1, 16.55], [-2.05, 1.73, 16.71], [-2.05, 4.46, 18.32], [-4.1, 0.6, 18.32], [-2.05, 7.19, 19.93], [0.0, 2.82, 20.09], [-4.1, 5.55, 21.7], [-2.05, 1.68, 21.7], [-4.1, 0.55, 23.31], [-2.05, 3.9, 23.47], [-2.03, 6.22, 25.49], [-4.1, 2.69, 25.02], [-2.05, 1.44, 26.41], [-8.18, 4.55, 27.31], [-6.24, 6.68, 29.3], [-2.11, 2.94, 28.5], [-4.1, 1.15, 29.12], [-4.1, 6.05, 6.69], [-0.0, 0.9, 7.9], [-6.16, 5.09, 8.14], [-0.0, 3.9, 9.94], [-6.15, 7.15, 9.77], [-6.15, 2.24, 11.5], [-0.0, 6.01, 11.55], [-6.15, 5.01, 13.17], [-4.1, 0.64, 13.33], [0.0, 3.37, 14.94], [-6.15, 7.23, 14.94], [-8.2, 6.1, 16.55], [-6.15, 1.73, 16.71], [-6.15, 4.46, 18.32], [0.0, 0.6, 18.32], [-6.15, 7.19, 19.93], [-4.1, 2.82, 20.09], [0.0, 5.55, 21.7], [-6.15, 1.68, 21.7], [-8.2, 0.55, 23.31], [-6.15, 3.9, 23.47], [-6.13, 6.24, 25.45], [-8.2, 2.69, 25.02], [-6.15, 1.44, 26.41], [-4.08, 4.56, 27.3], [-2.13, 6.7, 29.34], [-6.2, 2.93, 28.52], [-8.19, 1.17, 29.12], [-6.26, 6.88, 49.3], [-2.22, 6.88, 49.02], [-8.17, 4.89, 49.29], [-8.17, 1.16, 49.29], [-4.07, 6.88, 47.32], [-4.25, 1.09, 47.4], [-4.25, 4.96, 47.4], [-6.12, 1.05, 47.38], [-6.12, 4.99, 47.38], [-0.03, 6.88, 47.4], [-2.14, 6.88, 45.35], [-6.31, 6.89, 45.36], [-8.19, 1.07, 45.38], [-8.18, 4.98, 45.38], [-8.16, 6.88, 43.45], [-4.26, 4.96, 43.42], [-4.26, 1.1, 43.42], [-6.08, 4.94, 43.42], [-6.08, 1.08, 43.43], [-4.06, 6.88, 43.4], [-6.24, 6.88, 41.45], [-2.19, 6.88, 41.45], [0.0, 4.96, 41.45], [-8.19, 1.09, 41.45], [-4.06, 6.88, 39.5], [-4.26, 1.1, 39.48], [-4.26, 4.96, 39.48], [-6.08, 1.08, 39.47], [-6.08, 4.94, 39.48], [-8.16, 6.88, 39.45], [-2.14, 6.88, 37.5], [-6.29, 6.88, 37.5], [0.0, 1.09, 37.5], [-8.19, 4.95, 37.51], [-8.16, 6.88, 35.57], [-4.27, 4.96, 35.58], [-4.25, 1.1, 35.52], [-6.09, 4.97, 35.55], [-6.08, 1.08, 35.54], [-4.05, 6.88, 35.52], [-6.23, 6.92, 33.52], [-2.22, 6.92, 33.5], [-8.2, 4.99, 33.58], [-8.18, 1.07, 33.57], [-4.09, 6.84, 31.52], [-4.28, 1.15, 31.58], [-4.27, 4.94, 31.76], [-6.05, 1.17, 31.67], [-6.07, 4.87, 31.66], [-8.07, 6.85, 31.46], [-2.16, 3.02, 49.3], [-6.32, 3.02, 49.02], [-4.07, 1.03, 49.29], [-4.07, 5.02, 49.29], [-8.17, 3.02, 47.32], [-0.15, 4.95, 47.4], [-0.15, 1.1, 47.4], [-2.02, 4.91, 47.38], [-2.02, 1.13, 47.38], [-4.13, 3.02, 47.4], [-6.24, 3.02, 45.35], [-2.21, 3.02, 45.36], [-4.09, 4.93, 45.38], [-4.08, 1.12, 45.38], [-4.06, 3.02, 43.45], [-0.16, 1.1, 43.42], [-0.16, 4.96, 43.42], [-1.98, 1.08, 43.42], [-1.98, 4.94, 43.43], [-8.16, 3.02, 43.4], [-2.14, 3.02, 41.45], [-6.29, 3.02, 41.45], [-4.1, 1.09, 41.45], [-4.09, 4.95, 41.45], [-8.16, 3.02, 39.5], [-0.16, 4.96, 39.48], [-0.16, 1.1, 39.48], [-1.98, 4.94, 39.47], [-1.98, 1.08, 39.48], [-4.06, 3.02, 39.45], [-6.24, 3.02, 37.5], [-2.19, 3.02, 37.5], [-4.1, 4.96, 37.5], [-4.09, 1.09, 37.51], [-4.06, 3.03, 35.56], [-0.15, 1.09, 35.52], [-0.16, 4.95, 35.58], [-1.98, 1.1, 35.54], [-1.99, 4.93, 35.56], [-8.15, 3.03, 35.5], [-2.13, 3.0, 33.52], [-6.31, 2.99, 33.49], [-4.07, 1.08, 33.57], [-4.09, 4.97, 33.58], [-8.19, 3.06, 31.62], [-0.15, 4.96, 31.77], [-0.17, 1.09, 31.58], [-1.96, 5.04, 31.65], [-1.94, 0.98, 31.65], [-4.0, 3.06, 31.56]], "largest_force_eV_per_A": 0.018}, "notes_on_the_results": {"warnings": ["TlBiS₂'s bare levels, and so the dipole, are those of its partly filled plane, and may be far from a real surface's. So may the line-up, where the crystals hardly bond.", "Spin–orbit coupling may close or invert TlBiS₂'s gap, so its edges may be out by a few tenths of an eV.", "In the slab of BaSrTi₂O₆, the elements' potentials have shifted from the bulk's by amounts that differ by 0.33 eV, and their mean places its edges.", "The joined cell has rearranged, moving an atom of Tl in TlBiS₂ by 2.5 Å, and another search could end elsewhere.", "The comparison with measurements had no search of the whole zone, and took every spin–orbit shift from r²SCAN, so it doesn't test how the edges of TlBiS₂ are found here."], "why_null": "Values of other_endings that aren't known to be sound are left out."}, "run_times": ["structure search with the learned potential PET-MAD and D3 (156 atoms): 436 s on 16 vCPUs (AMD EPYC).", "r²SCAN+rVV10 potentials and edges of a bulk crystal in our DFT code, 2 runs (4 to 10 atoms): 7 to 10 s each on 16 vCPUs (AMD EPYC, Intel Xeon).", "HSE06 band edges of a bulk crystal in our DFT code, 2 runs (4 to 10 atoms): 9 to 11 s each on 16 vCPUs (AMD EPYC, Intel Xeon).", "r²SCAN+rVV10 relaxation of a slab in our DFT code, 5 runs (56 to 156 atoms): 52 to 1,195 s each on 16 vCPUs (AMD EPYC, Intel Xeon).", "r²SCAN+rVV10 single point of a slab in our DFT code, 5 runs (56 to 156 atoms): 79 to 1,232 s each on 16 vCPUs (Intel Xeon).", "HSE06 band edges of TlBiS₂, at listed points and over the zone, in our DFT code (4 atoms): 13 s on 16 vCPUs (AMD EPYC).", "HSE06 band edges of TlBiS₂ over the zone, without and with spin–orbit coupling, each started from r²SCAN, in our DFT code (4 atoms): 46 s on 16 vCPUs (Intel Xeon).", "HSE06 band edges of BaSrTi₂O₆, at listed points and over the zone, in our DFT code (10 atoms): 16 s on 16 vCPUs (AMD EPYC)."]}